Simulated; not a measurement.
{"property": "segregation of a dopant, solute or vacancy to a planar fault", "host": "SiC", "host_structure": "zinc-blende", "fault": "coherent twin boundary on (1 1 1)", "guest": "Sb on a site of Si, at a charge of +1", "series": ["Guests on sites of Si at the coherent twin boundary on (1 1 1) in zinc-blende SiC"], "definition": "A segregation energy is that of the cell with the guest at a site, less that with it at the reference, 8.5 Å from the fault's middle. A negative one means that the fault binds the guest. The twin is a rotated one, which keeps the crystal's polarity. The cell has a uniform background of opposite charge, and no free carriers. The record is for this charge alone, which needn't be the stable one. The fault is polar: in r²SCAN an electron's potential energy steps by +0.128 eV across it, as the height rises towards the cation face. So a positive guest lies 0.128 eV higher anywhere below the fault, until free carriers screen the step. Its energies are shifted to count from the crystal on the other side, with the repeated cell's own field taken out. Every method takes r²SCAN's step, so they agree more than they otherwise would.", "method": "r²SCAN, with plane waves and PAW, in a fixed periodic cell of 336 sites, in which the faults lie 18 Å apart and the guest 10.7 Å from its images. The learned potential PET-MAD, which knows no charge, relaxed 24 starts, with the guest or its neighbours pushed off each site. r²SCAN relaxed every atom, from each ideal site, shaken and without symmetry. The plane waves faded out smoothly about a cutoff of 390 eV, with Gaussian smearing of 0.01 eV, and energies are taken to zero width. The k-mesh was 2×2×1, shifted off Γ. The DFT code's search for lower electronic states ran on each final structure, and included magnetic ones. HSE06 and PBEsol repeated the main sites as single points on r²SCAN's structures, at 390 and 390 eV. The structures were scaled by 1.000 for PBEsol, which brings the pure host to that functional's own volume. There is no spin–orbit coupling, and no vibration or temperature. Neighbours are listed out to 2.30 Å, or to 1.22 times the nearest one's distance if that is more.", "known_errors": "No segregation energy has been checked against a measurement. Wider or longer cells moved ten guests' energies by 0.003 eV (3%) on average, and at most by 0.019. A search with about three times the starts, and harder shakes, changed one of 32 cases drawn at random by over 0.01 eV: an interstitial H, by 0.08. None of those guests had a lone pair.", "segregation_energy_on_the_site_nearest_the_fault's_middle_eV": {"r2SCAN": 0.078, "HSE06": 0.083, "PBEsol": 0.083}, "agreement": "The methods agree on the sign. They span 0.005, or 6% of their mean size.", "lowest_site_near_the_fault": {"height_ang": 4.09, "segregation_energy_eV": {"r2SCAN": -0.002, "HSE06": -0.004, "PBEsol": 0.0}}, "sites": [{"height_ang": -0.95, "segregation_energy_eV": {"r2SCAN": 0.078, "HSE06": 0.083, "PBEsol": 0.083}, "r2SCAN": {"without_the_guest": {"stacking": "hexagonal", "neighbours_ang": "3 C at 1.888, 1 C at 1.893", "bader_charge_e": 2.88}, "neighbours_ang": "4 C at 2.062", "move_off_the_site_ang": 0.0, "bader_charge_e": 1.76, "gap_on_a_mesh_that_misses_the_band_edges_eV": 1.97}}, {"height_ang": 1.57, "segregation_energy_eV": {"r2SCAN": 0.034, "HSE06": 0.035, "PBEsol": 0.04}, "r2SCAN": {"without_the_guest": {"stacking": "cubic", "neighbours_ang": "4 C at 1.885", "bader_charge_e": 2.9}, "neighbours_ang": "4 C at 2.058", "move_off_the_site_ang": 0.01, "bader_charge_e": 1.8, "gap_on_a_mesh_that_misses_the_band_edges_eV": 2.0}}, {"height_ang": -3.47, "segregation_energy_eV": {"r2SCAN": 0.134}, "r2SCAN": {"without_the_guest": {"stacking": "cubic", "neighbours_ang": "4 C at 1.886", "bader_charge_e": 2.89}, "neighbours_ang": "4 C at 2.059", "move_off_the_site_ang": 0.0, "bader_charge_e": 1.77, "gap_on_a_mesh_that_misses_the_band_edges_eV": 1.89}}, {"height_ang": 4.09, "segregation_energy_eV": {"r2SCAN": -0.002, "HSE06": -0.004, "PBEsol": 0.0}, "r2SCAN": {"without_the_guest": {"stacking": "cubic", "neighbours_ang": "4 C at 1.886", "bader_charge_e": 2.89}, "neighbours_ang": "4 C at 2.060", "move_off_the_site_ang": 0.0, "bader_charge_e": 1.76, "gap_on_a_mesh_that_misses_the_band_edges_eV": 1.9}}, {"height_ang": 6.6, "segregation_energy_eV": {"r2SCAN": 0.0}, "r2SCAN": {"without_the_guest": {"stacking": "cubic", "neighbours_ang": "4 C at 1.886", "bader_charge_e": 2.89}, "neighbours_ang": "4 C at 2.060", "move_off_the_site_ang": 0.0, "bader_charge_e": 1.76, "gap_on_a_mesh_that_misses_the_band_edges_eV": 1.85}}, {"height_ang": -8.5, "role": "the reference", "stands_at_eV": 0.128, "r2SCAN": {"without_the_guest": {"stacking": "cubic", "neighbours_ang": "4 C at 1.886", "bader_charge_e": 2.89}, "neighbours_ang": "4 C at 2.060", "move_off_the_site_ang": 0.0, "bader_charge_e": 1.76, "gap_on_a_mesh_that_misses_the_band_edges_eV": 1.84}}], "clean_fault_r2SCAN": {"energy_mJ_per_m2": -2.4, "expansion_along_the_normal_ang": 0.007, "volume_for_each_site_ang3": 10.34}, "perfect_crystal_r2SCAN": {"space_group": "F-43m (216)", "unstrained_cell_to_which_the_indices_refer": {"a_ang": 4.356, "b_ang": 4.356, "c_ang": 4.356, "alpha": 90.0, "beta": 90.0, "gamma": 90.0}, "bulk_modulus_at_fixed_shape_and_sites_GPa": 227, "unstrained_gap_eV": 1.72}, "structures_r2SCAN": {"about": "The atoms are those nearest the guest, in Å from it, with z along the fault's normal.", "cell_ang": [[9.241, -5.336, 0.0], [0.0, 10.671, 0.0], [0.0, 0.0, 35.227]], "at_a_height_of_-0.95_ang": ["Sb 0.000 0.000 0.000", "C 1.680 0.970 -0.698", "C 0.000 -1.940 -0.698", "C -1.680 0.970 -0.698", "C 0.000 0.000 2.065", "Si 1.571 2.715 0.000", "Si 3.137 0.003 0.000", "Si -1.566 -2.718 0.000", "Si 1.566 -2.718 0.000", "Si -3.137 0.003 0.000", "Si -1.571 2.715 0.000", "Si 1.574 0.908 2.575", "Si 0.000 -1.817 2.575", "Si -1.573 0.908 2.575", "Si 1.567 0.905 -2.583", "Si 0.000 -1.809 -2.583", "Si -1.567 0.905 -2.583"], "at_the_reference": ["Sb 0.000 0.000 0.000", "C 1.680 0.970 -0.691", "C 0.000 -1.940 -0.691", "C -1.680 0.970 -0.691", "C 0.000 0.000 2.062", "Si -1.567 2.718 0.001", "Si 1.568 2.718 0.001", "Si 3.138 -0.001 0.001", "Si -1.570 -2.716 0.001", "Si 1.570 -2.716 0.001", "Si -3.138 -0.001 0.001", "Si 0.000 1.816 2.571", "Si -1.573 -0.908 2.571", "Si 1.573 -0.908 2.571", "Si 1.568 0.905 -2.578", "Si 0.000 -1.810 -2.578", "Si -1.568 0.905 -2.578"]}, "run_times": ["r²SCAN relaxation of the perfect crystal, in the DFT code (2 atoms): 8 s on 8 vCPUs (AMD EPYC).", "r²SCAN relaxation of a fault, with single points of it and of the perfect crystal, in the DFT code, 2 runs (28 to 56 atoms): 40 to 128 s each on 16 vCPUs (AMD EPYC).", "a search of a guest's sites and forms on the learned potential PET-MAD (336 atoms): 255 s on 16 vCPUs (AMD EPYC).", "r²SCAN runs of the wide cell without a guest, in the DFT code, 2 runs (336 atoms): 41 to 84 s each on 16 vCPUs (AMD EPYC, AMD EPYC 9755).", "r²SCAN relaxation and single point of a guest at one site, in the DFT code, 6 runs (336 atoms): 292 to 516 s each on 16 vCPUs (AMD EPYC, Intel Xeon).", "HSE06 single points on r²SCAN's structures, in the DFT code (336 atoms): 2,411 s on 32 vCPUs (AMD EPYC 9755).", "PBEsol search for the perfect crystal's volume, in the DFT code (2 atoms): 3 s on 8 vCPUs (AMD EPYC).", "PBEsol single points on r²SCAN's structures, in the DFT code, 4 runs (336 atoms): 108 to 225 s each on 16 vCPUs (AMD EPYC, Intel Xeon)."]}